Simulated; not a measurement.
{"material": "F-43m SiGe(110) on Pa-3 SrN₂O₆(110)", "family": "junctions of semiconductors and insulators", "design": {"substrate": "SrN2O6", "film": "SiGe", "fit": 1}, "method": "One abrupt interface between two stoichiometric slabs in vacuum, at 0 K, with the film strained to the substrate. Indices are on the axes of each space group's standard setting. Each crystal was relaxed beforehand in r²SCAN+rVV10 in VASP. The learned potential PET-MAD ranked its faces and endings, and with D3 chose the arrangement, and but for magnetic metals and some other magnets set the film's thinning and inner displacements and each slab's far face, which DFT holds as they are. r²SCAN+rVV10 in our DFT code (PAW, 480 eV, dipole correction) relaxed up to 6 Å on each side of the interface, and the same atoms of each slab alone, for up to three pairs of endings. The values are those of the pair with the highest work of separation less the cost of its two cuts, which is the potential's less what the bare slabs gain in DFT. Band edges are those of the unstrained bulk crystals in HSE06, plus any spin–orbit shift, lined up by the atoms' potentials in each slab's middle, and followed to the interface along any field there. The spin–orbit shifts of SrN₂O₆ and SiGe are from r²SCAN in VASP. A bare slab's levels follow its field only until a band edge reaches the Fermi level, but the dipole follows it all the way, as the joined cell's levels do.", "check_against_measurements": {"summary": "The valence offsets were compared with published measurements on 103 pairs, whatever face was measured, and the conduction offsets on 40, many of them derived from measured gaps. They were 0.91 and 0.93 eV off (root mean square). Half of the valence offsets were within 0.38 eV, but 19 missed by over 1 eV, and the worst by 3.9 eV. Sorted afterwards, those with a face that is said to be made neutral by a partly filled plane, or with a warning of a field, did no better than predicting no change, and those with a gap of over 6 eV were about 1.2 eV off. The work and the dipole are unchecked. About a fifth of the library was added after this comparison: most of its magnets, ordered alloys and semimetals, every crystal of over 24 atoms, and those with Pr, Nd or a noble gas.", "properties": {"valence offset": {"bar": "missed, with a mean error in a change of 0.92 eV, against a bar of 0.35 and 1.76 for predicting no change", "least_change_taken_as_resolved": "0.95 eV"}, "conduction offset": {"bar": "missed, with a mean error in a change of 0.70 eV, against a bar of 0.35 and 1.42 for predicting no change", "least_change_taken_as_resolved": "0.95 eV"}}}, "known_limit": "Our DFT code often warns that a k-mesh, which is shifted off Γ, lacks the crystal's symmetry. For 107 bulk crystals with that warning, the HSE06 gaps were within 0.1 eV of VASP's. Its effect on the slabs is untested.", "warnings": ["Only those faces of SrN₂O₆ that have small cells were tried, so it may have one of lower energy.", "Nothing tests how far the two crystals would react in time, or whether this interface could be grown. Other faces, endings or oxygen contents can give very different values."], "caution": "Some of these results are doubtful; see the notes after them.", "substrate": {"formula": "SrN2O6", "space_group": "Pa-3", "lattice_lengths_A": [7.684, 7.684, 7.684], "face": "(110)", "cells_in_the_ending": 1, "outer_planes_before_relaxing": "O₃, NO at 0.4 Å, Sr₂N₂O₂ at 1.4 Å, O₂ at 1.6 Å", "on_the_relaxed_bare_face": "each element's outermost atom lies at a depth of 0.0 Å for O, 0.5 Å for N and 1.9 Å for Sr", "hse06_gap_eV": 5.78, "r2scan_rvv10_gap_without_spin_orbit_coupling_eV": 4.31, "spin_orbit_coupling_included": true, "bare_ionisation_energy_eV": 9.15, "bare_electron_affinity_eV": 3.37}, "film": {"formula": "SiGe", "space_group": "F-43m", "lattice_lengths_A": [5.53, 5.53, 5.53], "face": "(110)", "cells_in_the_ending": 1, "outer_planes_before_relaxing": "SiGe, SiGe at 2.0 Å", "on_the_relaxed_bare_face": "each element's outermost atom lies at a depth of 0.0 Å for Ge and 0.8 Å for Si", "note": "The lattice lengths are the unstrained crystal's, and the bare levels the strained film's.", "hse06_gap_eV": 1.01, "r2scan_rvv10_gap_without_spin_orbit_coupling_eV": 0.72, "spin_orbit_coupling_included": true, "bare_ionisation_energy_eV": null, "bare_electron_affinity_eV": null}, "fit": "4 cells of SiGe(110) on 1 of SrN₂O₆(110), with [1-10] along [001], in 83.5 Å² and 230 atoms; the film is strained by −1.8% and −1.8% in the plane and +1.2% along its normal", "values": {"valence_offset_eV": 4.8, "conduction_offset_eV": 0.03, "work_of_separation_J_per_m2": 0.59, "shortest_distance_across_A": 1.75, "interface_dipole_eV": 0.7, "alignment": "between types I and II, as the two conduction edges are nearly level"}, "standard_errors": {}, "definitions": {"valence_offset_eV": "The film's valence edge less the substrate's.", "conduction_offset_eV": "The film's conduction edge less the substrate's.", "work_of_separation_J_per_m2": "The energy to part the interface into two relaxed slabs, with the film still strained.", "shortest_distance_across_A": "The shortest distance between an atom of the substrate and one of the film.", "interface_dipole_eV": "How far joining raises the film's levels against the substrate's, from where a common vacuum level puts them."}, "search": ["the learned potential PET-MAD, with D3's dispersion, relaxed 32 placings, and has a work of separation of 0.50 J/m² for this one", "SrN₂O₆ ends, before relaxing and in one cell of its face, in O₃, NO at 0.4 Å, Sr₂N₂O₂ at 1.4 Å, O₂ at 1.6 Å", "SiGe ends, before relaxing and in one cell of its face, in SiGe, SiGe at 2.0 Å", "the far face of SiGe, away from the interface, is capped with hydrogen, which the count of atoms includes"], "other_endings": [], "bonding": "shortest distance across 1.75 Å (Ge–O, the film's atom first); contacts within 1.17 times their covalent radii and 0.7 Å of both atoms' shortest: Ge–O 1.2 per nm² at 1.75 Å, Si–O 2.4 per nm² at 1.77–1.83 Å, Ge–Sr 1.2 per nm² at 3.13 Å", "structure": {"cell_A": [[7.684, 0.0, 0.0], [0.0, 10.867, 0.0], [0.0, 0.0, 57.6]], "symbols": "O O O O N O O Sr Sr N N O O N O O O O O O O O N O O Sr Sr N N O O N O O O O O O O O N O O Sr Sr N N O O N O O O O O O O O N O O Sr Sr N N O O N O O O O O O O O N O O Sr Sr N N O O N O O O O O O O O N O O Sr Sr N N O O N O O O O O O O O N O O Sr Sr N N O O N O O O O Ge Si Ge Si Ge Si Ge Si Ge Si Ge Si Ge Si Ge Si Ge Si Ge Si Ge Si Ge Si H H Ge Si Ge Si Ge Si Ge Si Ge Si Ge Si Ge Si Ge Si Ge Si Ge Si Ge Si Ge Si H H Ge Si Ge Si Ge Si Ge Si Ge Si Ge Si Ge Si Ge Si Ge Si Ge Si Ge Si Ge Si H H Ge Si Ge Si Ge Si Ge Si Ge Si Ge Si Ge Si Ge Si Ge Si Ge Si Ge Si Ge Si H H", "substrate_atoms": 126, "positions_from_the_learned_potential_A": [[0.9, 1.48, 6.7], [1.01, 3.65, 6.68], [5.48, 4.46, 7.56], [2.03, 6.68, 7.53], [0.66, 2.59, 7.19], [7.68, 2.62, 8.29], [3.64, 7.66, 8.6], [0.04, 5.32, 8.6], [0.0, 0.12, 8.71], [2.54, 7.09, 8.58], [5.05, 3.92, 8.58], [4.09, 3.13, 8.57], [7.23, 8.35, 8.29], [6.41, 8.26, 9.23], [5.63, 4.15, 9.7], [1.93, 6.91, 9.69], [2.09, 9.84, 9.76], [2.19, 1.14, 9.84], [6.14, 7.16, 9.74], [5.85, 9.31, 9.67], [5.92, 1.32, 10.19], [1.72, 4.02, 10.23], [2.64, 0.02, 10.18], [3.62, 10.81, 10.93], [0.17, 5.12, 11.28], [3.85, 2.79, 11.21], [3.81, 8.13, 11.2], [6.42, 1.02, 11.3], [1.19, 4.41, 11.31], [7.46, 0.32, 11.34], [4.02, 5.53, 11.54], [5.04, 5.48, 12.27], [5.9, 1.42, 12.35], [1.7, 4.07, 12.4], [1.76, 7.09, 12.63], [1.64, 9.26, 12.6], [5.48, 4.38, 12.66], [5.61, 6.54, 12.6], [5.52, 9.51, 12.89], [2.1, 1.3, 12.94], [1.2, 8.15, 12.98], [0.17, 8.1, 13.7], [3.67, 2.42, 13.95], [0.0, 0.0, 14.0], [0.0, 5.43, 14.0], [2.65, 1.69, 14.0], [5.04, 9.18, 14.0], [4.01, 8.45, 14.05], [7.52, 2.76, 14.3], [6.49, 2.72, 15.03], [5.59, 9.56, 15.07], [2.17, 1.35, 15.12], [2.1, 4.37, 15.31], [2.17, 6.55, 15.35], [6.01, 1.6, 15.37], [5.94, 3.78, 15.41], [6.01, 6.8, 15.6], [1.74, 9.45, 15.65], [2.65, 5.43, 15.69], [3.67, 5.39, 16.42], [0.17, 10.57, 16.67], [3.84, 8.15, 16.72], [3.84, 2.72, 16.72], [6.49, 6.46, 16.72], [1.2, 9.84, 16.72], [7.52, 5.73, 16.77], [4.01, 0.05, 17.02], [5.04, 0.0, 17.74], [5.94, 6.85, 17.78], [1.68, 9.5, 17.83], [1.74, 1.65, 18.02], [1.68, 3.83, 18.07], [5.52, 9.75, 18.08], [5.59, 1.07, 18.13], [5.52, 4.08, 18.32], [2.1, 6.74, 18.37], [1.2, 2.72, 18.41], [0.17, 2.67, 19.14], [3.67, 7.85, 19.39], [0.0, 5.43, 19.43], [0.0, 0.0, 19.43], [2.65, 7.12, 19.43], [5.04, 3.74, 19.43], [4.01, 3.02, 19.48], [7.52, 8.2, 19.73], [6.49, 8.15, 20.46], [5.59, 4.13, 20.5], [2.17, 6.79, 20.55], [2.11, 9.83, 20.88], [2.14, 1.12, 20.89], [6.03, 7.05, 20.84], [5.93, 9.21, 20.83], [6.07, 1.38, 21.12], [1.77, 4.01, 21.23], [2.63, 0.04, 21.24], [3.66, 0.01, 21.96], [0.22, 5.21, 22.14], [3.9, 2.73, 22.15], [3.87, 8.19, 22.04], [6.53, 0.99, 22.2], [1.23, 4.47, 22.25], [7.45, 0.14, 22.24], [4.0, 5.52, 22.49], [4.91, 5.52, 23.32], [6.09, 1.47, 23.29], [1.67, 4.2, 23.39], [1.95, 7.16, 23.74], [1.89, 9.32, 23.71], [5.41, 4.44, 23.73], [5.37, 6.61, 23.76], [5.13, 9.39, 24.24], [1.79, 1.45, 23.84], [1.35, 8.23, 23.96], [0.18, 8.21, 24.42], [3.66, 2.07, 24.74], [7.62, 10.8, 24.8], [7.62, 5.62, 24.67], [2.54, 1.58, 24.84], [4.75, 9.15, 25.38], [3.72, 8.62, 25.73], [7.17, 3.39, 25.85], [6.2, 2.74, 26.25], [5.64, 9.55, 26.35], [2.09, 1.17, 25.97], [6.16, 1.51, 26.27], [5.14, 3.37, 26.74], [1.19, 3.07, 49.69], [3.12, 1.71, 49.71], [6.96, 0.38, 47.74], [1.19, 4.42, 47.74], [1.19, 3.09, 45.76], [6.95, 1.71, 45.76], [6.95, 0.38, 43.79], [1.19, 4.43, 43.79], [1.19, 3.09, 41.81], [6.95, 1.71, 41.81], [6.95, 5.81, 39.83], [1.19, 4.43, 39.83], [1.19, 3.09, 37.85], [6.95, 1.71, 37.85], [6.95, 0.38, 35.87], [1.19, 4.43, 35.87], [1.19, 3.09, 33.89], [6.95, 1.71, 33.89], [6.95, 0.34, 31.95], [1.2, 4.47, 31.96], [1.24, 3.13, 29.99], [7.0, 1.79, 30.05], [7.23, 0.16, 28.39], [1.29, 4.85, 28.35], [1.2, 4.0, 50.92], [3.12, 0.8, 50.89], [1.19, 8.5, 49.69], [3.12, 7.14, 49.71], [6.96, 5.81, 47.74], [1.19, 9.86, 47.74], [1.19, 8.52, 45.76], [6.95, 7.14, 45.76], [6.95, 5.81, 43.79], [1.19, 9.86, 43.79], [1.19, 8.53, 41.81], [6.95, 7.14, 41.81], [6.95, 0.38, 39.83], [1.19, 9.86, 39.83], [1.19, 8.53, 37.85], [6.95, 7.14, 37.85], [6.95, 5.81, 35.87], [1.19, 9.86, 35.87], [1.19, 8.53, 33.89], [6.95, 7.14, 33.89], [6.95, 5.83, 31.9], [1.21, 9.84, 31.89], [1.16, 8.53, 29.9], [6.92, 7.13, 29.88], [7.02, 6.04, 27.77], [1.24, 9.54, 27.68], [1.2, 9.43, 50.92], [3.12, 6.23, 50.89], [5.04, 3.07, 49.69], [6.96, 1.71, 49.71], [3.12, 0.38, 47.74], [5.04, 4.42, 47.74], [5.03, 3.09, 45.76], [3.11, 1.71, 45.76], [3.11, 0.38, 43.79], [5.03, 4.43, 43.79], [5.03, 3.09, 41.81], [3.11, 1.71, 41.81], [3.11, 5.81, 39.83], [5.03, 4.43, 39.83], [5.03, 3.09, 37.85], [3.11, 1.71, 37.85], [3.11, 0.38, 35.87], [5.03, 4.43, 35.87], [5.03, 3.09, 33.89], [3.11, 1.71, 33.89], [3.13, 0.38, 31.91], [5.03, 4.44, 31.93], [5.05, 3.13, 29.94], [3.15, 1.73, 29.92], [3.04, 0.19, 28.09], [5.13, 4.61, 28.05], [5.04, 4.0, 50.92], [6.96, 0.8, 50.89], [5.04, 8.5, 49.69], [6.96, 7.14, 49.71], [3.12, 5.81, 47.74], [5.04, 9.86, 47.74], [5.03, 8.52, 45.76], [3.11, 7.14, 45.76], [3.11, 5.81, 43.79], [5.03, 9.86, 43.79], [5.03, 8.53, 41.81], [3.11, 7.14, 41.81], [3.11, 0.38, 39.83], [5.03, 9.86, 39.83], [5.03, 8.53, 37.85], [3.11, 7.14, 37.85], [3.11, 5.81, 35.87], [5.03, 9.86, 35.87], [5.03, 8.53, 33.89], [3.11, 7.14, 33.89], [3.12, 5.84, 31.88], [5.02, 9.81, 31.86], [4.95, 8.45, 29.85], [3.02, 7.01, 29.77], [3.19, 5.95, 27.54], [5.17, 9.99, 28.01], [5.04, 9.43, 50.92], [6.96, 6.23, 50.89]], "relaxed_positions_A": [[0.9, 1.48, 6.7], [1.01, 3.65, 6.68], [5.48, 4.46, 7.56], [2.03, 6.68, 7.53], [0.66, 2.59, 7.19], [7.68, 2.62, 8.29], [3.64, 7.66, 8.6], [0.04, 5.32, 8.6], [0.0, 0.12, 8.71], [2.54, 7.09, 8.58], [5.05, 3.92, 8.58], [4.09, 3.13, 8.57], [7.23, 8.35, 8.29], [6.41, 8.26, 9.23], [5.63, 4.15, 9.7], [1.93, 6.91, 9.69], [2.09, 9.84, 9.76], [2.19, 1.14, 9.84], [6.14, 7.16, 9.74], [5.85, 9.31, 9.67], [5.92, 1.32, 10.19], [1.72, 4.02, 10.23], [2.64, 0.02, 10.18], [3.62, 10.81, 10.93], [0.17, 5.12, 11.28], [3.85, 2.79, 11.21], [3.81, 8.13, 11.2], [6.42, 1.02, 11.3], [1.19, 4.41, 11.31], [7.46, 0.32, 11.34], [4.02, 5.53, 11.54], [5.04, 5.48, 12.27], [5.9, 1.42, 12.35], [1.7, 4.07, 12.4], [1.76, 7.09, 12.63], [1.64, 9.26, 12.6], [5.48, 4.38, 12.66], [5.61, 6.54, 12.6], [5.52, 9.51, 12.89], [2.1, 1.3, 12.94], [1.2, 8.15, 12.98], [0.17, 8.1, 13.7], [3.67, 2.42, 13.95], [0.0, 0.0, 14.0], [0.0, 5.43, 14.0], [2.65, 1.69, 14.0], [5.04, 9.18, 14.0], [4.01, 8.45, 14.05], [7.52, 2.76, 14.3], [6.49, 2.72, 15.03], [5.59, 9.56, 15.07], [2.17, 1.35, 15.12], [2.1, 4.37, 15.31], [2.17, 6.55, 15.35], [6.01, 1.6, 15.37], [5.94, 3.78, 15.41], [6.01, 6.8, 15.6], [1.74, 9.45, 15.65], [2.65, 5.43, 15.69], [3.67, 5.39, 16.42], [0.17, 10.57, 16.67], [3.84, 8.15, 16.72], [3.84, 2.72, 16.72], [6.49, 6.46, 16.72], [1.2, 9.84, 16.72], [7.52, 5.73, 16.77], [4.01, 0.05, 17.02], [5.04, 0.0, 17.74], [5.94, 6.85, 17.78], [1.68, 9.5, 17.83], [1.74, 1.65, 18.02], [1.68, 3.83, 18.07], [5.52, 9.75, 18.08], [5.59, 1.07, 18.13], [5.52, 4.08, 18.32], [2.1, 6.74, 18.37], [1.2, 2.72, 18.41], [0.17, 2.67, 19.14], [3.67, 7.85, 19.39], [0.0, 5.43, 19.43], [0.0, 0.0, 19.43], [2.65, 7.12, 19.43], [5.04, 3.74, 19.43], [4.01, 3.02, 19.48], [7.52, 8.2, 19.73], [6.49, 8.15, 20.46], [5.59, 4.13, 20.5], [2.16, 6.81, 20.54], [2.16, 9.9, 20.72], [2.15, 1.2, 20.79], [6.01, 7.05, 20.79], [5.95, 9.21, 20.85], [5.98, 1.37, 20.92], [1.69, 4.08, 21.22], [2.65, 0.11, 21.14], [3.65, 0.08, 21.89], [0.14, 5.28, 22.13], [3.82, 2.81, 22.22], [3.81, 8.29, 22.13], [6.53, 1.14, 22.01], [1.17, 4.57, 22.24], [7.47, 0.31, 22.09], [3.96, 5.65, 22.41], [4.9, 5.63, 23.24], [6.15, 1.74, 23.05], [1.67, 4.35, 23.37], [1.77, 7.27, 23.61], [1.75, 9.44, 23.48], [5.36, 4.55, 23.65], [5.39, 6.72, 23.64], [5.07, 9.53, 24.21], [1.86, 1.56, 23.77], [1.21, 8.38, 23.83], [0.1, 8.4, 24.43], [3.89, 1.69, 24.52], [7.49, 11.13, 24.83], [7.6, 5.77, 24.77], [2.74, 1.22, 24.62], [4.74, 9.12, 25.34], [3.76, 8.48, 25.61], [6.93, 3.55, 25.64], [6.12, 2.67, 25.89], [5.62, 9.44, 26.31], [2.44, 0.42, 25.52], [7.62, 1.2, 26.92], [5.25, 2.95, 26.87], [1.38, 2.75, 49.77], [3.31, 1.38, 49.78], [7.15, 0.05, 47.81], [1.38, 4.1, 47.81], [1.38, 2.77, 45.84], [7.14, 1.38, 45.84], [7.14, 0.05, 43.86], [1.38, 4.1, 43.86], [1.38, 2.77, 41.88], [7.14, 1.39, 41.88], [7.14, 5.48, 39.9], [1.38, 4.1, 39.9], [1.38, 2.77, 37.92], [7.14, 1.39, 37.92], [7.14, 0.05, 35.95], [1.38, 4.1, 35.95], [1.38, 2.77, 33.97], [7.14, 1.39, 33.97], [7.14, 0.0, 32.04], [1.39, 4.15, 32.02], [1.38, 2.79, 30.05], [7.14, 1.42, 30.16], [7.39, 0.08, 28.25], [1.45, 4.5, 28.41], [1.39, 3.67, 50.99], [3.3, 0.48, 50.96], [1.38, 8.18, 49.77], [3.31, 6.82, 49.78], [7.15, 5.48, 47.81], [1.38, 9.53, 47.81], [1.38, 8.2, 45.84], [7.14, 6.82, 45.84], [7.14, 5.48, 43.86], [1.38, 9.54, 43.86], [1.38, 8.2, 41.88], [7.14, 6.82, 41.88], [7.14, 0.05, 39.9], [1.38, 9.54, 39.9], [1.38, 8.2, 37.92], [7.14, 6.82, 37.92], [7.14, 5.48, 35.95], [1.38, 9.54, 35.95], [1.38, 8.2, 33.97], [7.14, 6.82, 33.97], [7.13, 5.51, 31.97], [1.39, 9.5, 31.97], [1.43, 8.21, 29.97], [7.17, 6.82, 29.96], [7.15, 5.68, 27.86], [1.24, 9.16, 27.72], [1.39, 9.1, 50.99], [3.3, 5.91, 50.96], [5.23, 2.75, 49.77], [7.15, 1.38, 49.78], [3.3, 0.05, 47.81], [5.23, 4.1, 47.81], [5.22, 2.77, 45.84], [3.3, 1.38, 45.84], [3.3, 0.05, 43.86], [5.22, 4.1, 43.86], [5.22, 2.77, 41.88], [3.3, 1.39, 41.88], [3.3, 5.48, 39.9], [5.22, 4.1, 39.9], [5.22, 2.77, 37.92], [3.3, 1.39, 37.92], [3.3, 0.05, 35.95], [5.22, 4.1, 35.95], [5.22, 2.77, 33.97], [3.3, 1.39, 33.97], [3.29, 0.03, 32.02], [5.21, 4.11, 31.99], [5.21, 2.76, 30.02], [3.28, 1.37, 30.02], [3.04, -0.32, 28.34], [5.29, 4.2, 28.12], [5.23, 3.67, 50.99], [7.15, 0.48, 50.96], [5.23, 8.18, 49.77], [7.15, 6.82, 49.78], [3.3, 5.48, 47.81], [5.23, 9.53, 47.81], [5.22, 8.2, 45.84], [3.3, 6.82, 45.84], [3.3, 5.48, 43.86], [5.22, 9.54, 43.86], [5.22, 8.2, 41.88], [3.3, 6.82, 41.88], [3.3, 0.05, 39.9], [5.22, 9.54, 39.9], [5.22, 8.2, 37.92], [3.3, 6.82, 37.92], [3.3, 5.48, 35.95], [5.22, 9.54, 35.95], [5.22, 8.2, 33.97], [3.3, 6.82, 33.97], [3.32, 5.52, 31.96], [5.2, 9.49, 31.94], [5.2, 8.16, 29.9], [3.27, 6.71, 29.86], [3.37, 5.61, 27.61], [5.27, 9.8, 28.06], [5.23, 9.1, 50.99], [7.15, 5.91, 50.96]], "largest_force_eV_per_A": 0.16}, "notes_on_the_results": {"warnings": ["Alone, the slab of SiGe has states deep in its gap, as a face that isn't fully reconstructed does. Its bare levels, the dipole and the work may therefore be far from a real surface's, and so may the line-up where the crystals hardly bond.", "The joined cell has rearranged, moving an atom of O in SrN₂O₆ by 1.8 Å, and another search could end elsewhere.", "The crystals have begun to react or mix, and the values include that. These atoms have lost at least half of their shortest bonds to their own crystal, and are bonded to the other: 1 O of SrN₂O₆ (from N to Ge)."], "why_null": "Values of bare_ionisation_energy_eV and bare_electron_affinity_eV that aren't known to be sound are left out."}, "run_times": ["structure search with the learned potential PET-MAD and D3 (230 atoms): 1,048 s on 16 vCPUs (AMD EPYC).", "r²SCAN+rVV10 potentials and edges of a bulk crystal in our DFT code, 2 runs (2 to 36 atoms): 3 to 6 s each on 16 vCPUs (AMD EPYC).", "HSE06 band edges of a bulk crystal in our DFT code (36 atoms): 16 s on 60 vCPUs (AMD EPYC).", "HSE06 band edges of a bulk crystal in our DFT code (2 atoms): 4 s on 16 vCPUs (AMD EPYC).", "r²SCAN+rVV10 relaxation of a slab in our DFT code, 4 runs (104 to 230 atoms): 53 to 2,584 s each on 16 vCPUs (AMD EPYC, Intel Xeon).", "r²SCAN+rVV10 single point of a slab in our DFT code, 3 runs (104 to 230 atoms): 91 to 300 s each on 16 vCPUs (AMD EPYC, Intel Xeon).", "HSE06 band edges of SrN₂O₆, at listed points and over the zone, in our DFT code (36 atoms): 21 s on 16 vCPUs (AMD EPYC).", "HSE06 band edges of SiGe, at listed points and over the zone, in our DFT code (2 atoms): 6 s on 16 vCPUs (AMD EPYC)."]}